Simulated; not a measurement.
{"formula": "SrAl2Cm2O7", "space_group": "I4/mmm", "property": "altermagnetism and spin splitting", "method": {"name": "r²SCAN", "program": "dft", "known_error": "Its classing of a given order agreed with a second analysis for all 137 antiferromagnets in our tests, so it is as sure as the calculated order and structure."}, "notes": ["The values leave out spin–orbit coupling.", "The remaining notes are on the crystal's structure and ground state.", "Nearly all the compounds of Cm from which the hull is built are copies of like elements' compounds, so a missing competing phase is likelier than usual.", "The gap in r²SCAN is typically 20 to 30% too narrow, by our tests.", "With spin–orbit coupling a gap in r²SCAN is usually too narrow, so it needn't be nearer the real one than the gap without.", "r²SCAN can choose the wrong magnetic order, or give one to a crystal that really has none."], "structure": {"cell": {"a": 3.726, "c": 20.005}, "sites": [["Sr", "2a", 0, 0, 0], ["Al", "4e", 0, 0, 0.4071], ["Cm", "4e", 0, 0, 0.1812], ["O", "2b", 0, 0, 0.5], ["O", "4e", 0, 0, 0.2985], ["O", "8g", 0, 0.5, 0.1021]], "relaxed_in": "r²SCAN", "starting_structure": "a guess, made by putting other elements into another crystal's structure, with its cell estimated from like compounds, by learned potentials and a fit to DFT's volumes"}, "values": {"is_altermagnet": false, "largest_spin_moment_within_a_sphere_μB": 6.39}, "ground_state": {"method": "r²SCAN", "program": "dft", "energy_above_hull_meV_per_atom": 0, "magnetic_order": "antiferromagnetic"}, "notes_on_the_results": {"notes": ["In the calculated order, spins are opposed in all of the Cm–Cm pairs at 3.73 Å and in half at 3.81 Å. The real crystal's pattern can be another.", "It isn't an altermagnet, since a translation takes one spin's atoms to the other's, which makes the two spins' bands the same at every k-point. None of the orders that were searched is one."]}}